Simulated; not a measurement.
{"material": "amorphous Si₅₆Mg₂₅Sc₁₉ oxide", "family": "silicate, aluminate and oxynitride glasses", "design": {"Al": 0, "Mg": 25, "Sr": 0, "La": 0, "Y": 0, "Sc": 19, "Ta": 0, "Ti": 0, "nitrogen": 0}, "nominal_atomic_percent": {"Si": 21.09, "Mg": 9.42, "Sc": 7.16, "O": 62.34}, "method": "One small cell of this glass, which a learned potential quenched from the melt. r²SCAN in the DFT code relaxed the atoms without spin, in a cell whose volume the potential had set, and HSE06 was run on the result. A gap lies between a cell's highest filled and lowest empty levels at Γ, so tail and defect states count. The formation energy is from the elements' crystals and O₂ and N₂ molecules, with no correction. The quench is many orders of magnitude faster than any real melt's, and the glass has no hydrogen or pores, so a deposited film may be denser or lighter. This composition may crystallise or unmix when it is really melted.", "check_against_measurements": "None of these values has been checked against measurements.", "atoms_in_the_cell": {"Mg": 8, "O": 51, "Sc": 6, "Si": 17}, "shows_crystalline_order": false, "formation_energy_ev_per_atom": -3.069, "r2scan_gap_ev": 4.627, "hse06_gap_ev": 5.775, "relaxation": {"converged": true, "steps": 7, "energy_change_ev": -0.116, "largest_force_left_ev_per_angstrom": 0.028}, "structure_from_the_learned_potential": {"cubic_cell_side_angstrom": 10.276, "positions_angstrom": {"Mg": [[6.169, 0.783, 5.647], [4.726, 4.682, 1.144], [9.587, 5.391, 1.139], [9.926, 2.285, 2.798], [10.172, 7.871, 2.839], [3.965, 8.476, 6.542], [5.036, 6.11, 4.133], [6.535, 2.764, 3.488]], "O": [[3.627, 1.911, 8.549], [2.989, 3.079, 3.442], [7.559, 2.101, 5.246], [9.67, 10.055, 8.146], [5.246, 8.78, 9.68], [10.093, 1.481, 6.07], [0.54, 6.892, 1.209], [3.093, 2.126, 5.91], [6.202, 1.019, 9.916], [0.225, 9.338, 5.745], [7.173, 8.82, 6.437], [4.069, 7.102, 7.979], [2.676, 4.449, 8.219], [3.456, 3.484, 0.264], [6.965, 9.789, 4.124], [5.75, 2.978, 1.562], [7.66, 5.068, 0.676], [7.713, 6.377, 8.527], [9.086, 1.963, 9.977], [4.516, 0.094, 6.752], [0.208, 7.052, 4.593], [1.277, 2.489, 9.425], [7.978, 1.479, 2.531], [1.892, 0.319, 7.367], [10.225, 3.541, 1.367], [0.995, 9.049, 10.065], [3.854, 5.485, 2.652], [2.599, 0.535, 3.806], [6.398, 9.701, 1.65], [3.302, 0.457, 1.285], [8.817, 3.449, 7.147], [3.091, 7.386, 0.209], [9.938, 4.606, 9.393], [0.692, 0.851, 1.891], [5.416, 6.186, 10.116], [9.958, 7.314, 7.265], [9.143, 5.588, 3.101], [8.942, 9.3, 2.215], [1.314, 5.019, 3.599], [7.344, 7.256, 4.044], [0.776, 5.156, 6.155], [1.84, 8.764, 2.25], [5.061, 1.653, 4.257], [6.412, 3.97, 9.094], [5.117, 7.895, 5.032], [8.675, 5.507, 5.462], [9.752, 3.452, 4.507], [6.546, 4.794, 3.864], [7.893, 9.226, 9.795], [3.582, 5.14, 5.1], [2.188, 7.663, 6.274]], "Sc": [[2.676, 5.713, 6.793], [7.275, 2.848, 0.225], [4.478, 1.735, 0.508], [9.762, 10.232, 0.114], [8.391, 8.395, 7.979], [9.378, 5.252, 7.529]], "Si": [[6.657, 8.399, 4.966], [2.87, 4.687, 3.674], [3.472, 1.816, 4.342], [1.66, 7.964, 0.761], [0.325, 0.217, 6.903], [2.094, 0.14, 2.286], [3.299, 1.09, 7.148], [0.608, 7.786, 5.989], [7.637, 10.149, 2.636], [2.719, 3.186, 9.147], [10.225, 3.157, 10.069], [6.427, 9.716, 0.017], [7.849, 5.702, 4.077], [8.983, 2.642, 5.787], [4.406, 7.383, 9.52], [0.011, 5.206, 4.627], [6.861, 5.456, 9.576]]}}, "structure_relaxed_by_dft": {"cubic_cell_side_angstrom": 10.276, "positions_angstrom": {"Mg": [[6.127, 0.836, 5.62], [4.723, 4.664, 1.146], [9.594, 5.377, 1.137], [9.928, 2.261, 2.796], [10.186, 7.828, 2.856], [3.933, 8.498, 6.566], [5.045, 6.133, 4.127], [6.551, 2.744, 3.468]], "O": [[3.599, 1.948, 8.496], [3.016, 3.114, 3.398], [7.524, 2.143, 5.258], [9.664, 10.066, 8.107], [5.312, 8.764, 9.713], [10.064, 1.468, 6.009], [0.567, 6.872, 1.205], [3.081, 2.162, 5.868], [6.196, 1.003, 9.89], [0.234, 9.316, 5.718], [7.189, 8.753, 6.467], [4.101, 7.139, 7.991], [2.646, 4.501, 8.291], [3.487, 3.442, 0.266], [6.961, 9.784, 4.175], [5.779, 2.963, 1.534], [7.655, 5.036, 0.665], [7.711, 6.397, 8.56], [9.089, 1.974, 9.994], [4.498, 0.127, 6.732], [0.197, 7.032, 4.615], [1.278, 2.489, 9.45], [8.007, 1.452, 2.594], [1.882, 0.327, 7.304], [10.243, 3.541, 1.39], [1.003, 9.048, 10.072], [3.865, 5.505, 2.646], [2.525, 0.592, 3.791], [6.432, 9.74, 1.667], [3.298, 0.447, 1.291], [8.845, 3.427, 7.156], [3.109, 7.419, 0.216], [9.924, 4.6, 9.414], [0.669, 0.826, 1.833], [5.409, 6.169, 10.135], [9.953, 7.305, 7.275], [9.145, 5.619, 3.109], [8.948, 9.244, 2.298], [1.32, 5.041, 3.603], [7.284, 7.226, 4.059], [0.782, 5.114, 6.165], [1.826, 8.761, 2.266], [5.038, 1.641, 4.191], [6.406, 4.002, 9.048], [5.098, 7.911, 5.069], [8.667, 5.49, 5.469], [9.733, 3.459, 4.49], [6.554, 4.78, 3.833], [7.946, 9.247, 9.827], [3.585, 5.153, 5.097], [2.18, 7.624, 6.29]], "Sc": [[2.666, 5.682, 6.788], [7.253, 2.851, 0.127], [4.495, 1.711, 0.539], [9.802, 10.268, 0.073], [8.396, 8.369, 7.995], [9.39, 5.224, 7.55]], "Si": [[6.645, 8.384, 4.996], [2.876, 4.714, 3.667], [3.451, 1.844, 4.301], [1.669, 7.964, 0.774], [0.312, 0.214, 6.846], [2.07, 0.136, 2.275], [3.276, 1.128, 7.104], [0.602, 7.77, 6.001], [7.667, 10.13, 2.687], [2.709, 3.198, 9.154], [10.229, 3.159, 10.097], [6.476, 9.723, 0.041], [7.848, 5.691, 4.089], [8.97, 2.656, 5.772], [4.431, 7.391, 9.537], [0.008, 5.205, 4.632], [6.861, 5.464, 9.585]]}}, "run_times": ["a learned potential's quench at 7 K/ps in LAMMPS, 4 melts to a run, 4 runs (398 to 401 atoms): 4,043 to 4,863 s each on 4 vCPUs (AMD EPYC).", "a learned potential's quench of 6 small cells in LAMMPS (80 atoms): 360 s on 4 vCPUs (AMD EPYC).", "r²SCAN relaxation, 6 runs (80 to 82 atoms): 22 to 75 s each on 16 vCPUs (AMD EPYC, Intel Xeon).", "r²SCAN single point, 6 runs (80 to 82 atoms): 11 to 32 s each on 16 vCPUs (AMD EPYC, Intel Xeon).", "HSE06 single point, 6 runs (80 to 82 atoms): 23 to 55 s each on 16 vCPUs (Intel Xeon)."]}